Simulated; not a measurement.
{"reaction": "HCl + Si(NH2)(OSiH3)3 → NH3 + SiCl(OSiH3)3", "site": "Si(NH2)(OSiH3)3 stands for an amino group on oxide. The surface is silicon oxynitride.", "what": "Exchange. It breaks H–Cl and Si–N, and makes H–N and Si–Cl.", "about": "In area-selective deposition, unwanted growth often starts at a few sites or flaws of the surface that should stay bare. This is one first reaction at such a site, of a precursor, a fragment of one, an inhibitor, a co-reactant or a by-product. The second reactant is a small molecule that stands for one site of a surface, and its other groups only cap the bonds that would go on into the solid. It's free in the gas, so it lacks the solid's stiffness, crowding and neighbouring sites, and a cap that bends round and binds can set a value or a trend. Each molecule is taken as a monomer, though some dimerise, as many of Al's do. The entropies and rates are those of two free molecules, so they don't give a chance of sticking to a surface. The reaction was listed by rule, so the same pair may react faster in another way, and its molecules may never have been made. A complex may be held by a cap, and needn't be the lowest. Formulas show which atoms were joined at the start, and no multiple bonds.", "method": {"program": "PySCF 2.15.1, in Gaussian basis sets with density fitting. Elements beyond Kr have scalar-relativistic core potentials, and lighter ones no relativity.", "search": "The learned potential OrbMol-v2 searched each molecule's shapes, conformers and spins. It sought the path from random guesses with the bonds half made, and by drawing the free molecules together, and followed each saddle down on both sides. Isomers of one complex are taken to interconvert freely.", "structures": "The lowest few forms of each molecule and the lowest path's saddles were relaxed in ωB97X-D3(BJ), in def2-TZVP with def2-SVP on C and H. So were that path's intermediates, and the reactants' complex and the deepest one where the potential binds them by over 34 kJ/mol, in one whole spin. That functional also gave the harmonic vibrations (by finite differences), the dipoles, the Mayer bond orders and the Hirshfeld charges, whose free atoms are spherical, spin-restricted Hartree–Fock ones.", "energies": "Single points on those structures in def2-TZVPD, with no counterpoise correction. ωB97M-V is the main method, and each molecule has the spin that is lowest in it. Open shells are unrestricted, and so is a singlet saddle, pair's complex or molecule with a partly filled d shell, where ωB97X-D3(BJ) finds that lower. Those states were tested for stability only in that functional, from which the others start. The d⁰ molecules of Cr, Ru and Os were tested too, unless a doubt says otherwise, but are taken as open shells only where all four functionals prefer that by 8 kJ/mol or more, since exact exchange favours it. Other singlet molecules are restricted and untested. r²SCAN has no exact exchange, and usually puts barriers too low. Spin–orbit coupling is left out, but for the levels of free O, OH and halogen atoms, which are from separate first-order PBE0 runs in our DFT code.", "CCSD(T)": "On restricted Hartree–Fock orbitals with a frozen core, in def2-TZVPP, plus MP2's change on going to def2-QZVPP. It isn't extrapolated to a complete basis. Transition metals' outer s and p shells, and the d shells of Ga to Br and In to I, are correlated in these valence bases with no counterpoise correction, which overbinds their saddles and complexes (by up to 26 kJ/mol, or 39%, in a few tests in MP2).", "thermal_terms": "Ideal gases at 1 bar, of rigid rotors with unscaled harmonic vibrations, each in one conformer. The entropy of modes under about 100 cm⁻¹ is damped by Grimme's formula. All the methods share these terms.", "rates": "Transition-state theory from the free reactants over each saddle, with Eckart's tunnelling. That is in series with their meeting, as hard spheres 5 Å across, and with the products' parting, by detailed balance with such a meeting (or for a single product, with its falling apart at kT/h). They're forward rates, in the limit of high pressure, with any complex in a steady state. An error of 10 kJ/mol changes one eightfold at 300 °C. The shared entropies' error can be tenfold too, and isn't in the spread."}, "known_errors": ["Against measurements on small molecules, ωB97M-V missed three of our five marks. Its reaction enthalpies are off by 7 kJ/mol on average (8%) in 27 cases with no transition metal, which passed, and by 20 (24%) in 14 with one, which missed. Its 16 rates of abstraction are off threefold on average, which passed. Its 12 other rates are off twentyfold, and their changes between like cases by 106%, which missed. The worst are its only two of transition metals: Ti(NMe2)4 with NH3 is ten million times too slow, for no known reason, and Fe(CO)4 with H2, which changes spin, 20,000 times too fast. Its 20 activation energies are off by 7 kJ/mol (42%), which missed. In that order CCSD(T), which lacks that Ti case, is off by 6%, 16%, elevenfold, eightfold and 21%. Four more cases have no calculated rate. Nearly all the rates are of silanes and germanes, and none is of Mo, W, Ru, Rh or Ir, nor of an exchange between centres, a silylation, an addition to an oxo or a transfer of O.", "In 47 random cases with a rate, most of them small, a separate search from other random starts gave one over ten times higher in 1 (2%), by 300,000 times, and over ten times lower in 2.", "DFT refines only the potential's lowest saddle for a stage, unless that fails. ", "No site's model was checked against a measurement on a surface. So a small difference between two sites may be chance."], "molecules": {"HCl": {"spin": "singlet", "reacting_bonds": ["H–Cl 1.28 Å, order 0.99"], "dipole_D": 1.26, "symmetry_number": 1}, "Si(NH2)(OSiH3)3": {"spin": "singlet", "reacting_bonds": ["Si–N 1.70 Å, order 1.31"], "charges_e": ["Si +0.58"], "dipole_D": 1.16, "symmetry_number": 1}, "NH3": {"spin": "singlet", "reacting_bonds": ["H–N 1.01 Å, order 1.00"], "dipole_D": 1.7, "symmetry_number": 3}, "SiCl(OSiH3)3": {"spin": "singlet", "reacting_bonds": ["Si–Cl 2.06 Å, order 1.12"], "charges_e": ["Si +0.57"], "dipole_D": 0.12, "symmetry_number": 3}}, "reaction_enthalpy_at_298_K_kJ_mol": {"ωB97M-V": -28.9, "PW6B95-D3(BJ)": -31.2, "PBE0-D3(BJ)": -31.6, "r²SCAN-D4": -31.8, "CCSD(T)": -29.1, "range": "2.9 kJ/mol, 10% of their mean size", "signs": "agree"}, "of_which_zero_point_kJ_mol": 7.6, "reaction_entropy_at_298_K_J_mol_K": 0.8, "ωB97M-V_reaction_free_energy_at_1_bar_kJ_mol": {"100 °C": -28.7, "200 °C": -27.9, "300 °C": -26.9, "400 °C": -25.6}, "paths": [{"whole_spin": "singlet", "tries": 224, "path": "The lowest found. A lower one may exist.", "stages": [{"imaginary_mode_cm-1": "119i", "enthalpy_over_the_free_reactants_at_298_K_kJ_mol": {"ωB97M-V": 1.5, "PW6B95-D3(BJ)": -1.7, "PBE0-D3(BJ)": -3.3, "r²SCAN-D4": -0.7, "CCSD(T)": 11.2, "range": "14.5 kJ/mol, of values near zero", "signs": "differ"}, "of_which_zero_point_kJ_mol": 23.3, "entropy_at_298_K_J_mol_K": -178.2, "parting": ["H–Cl 2.16 Å, order 0.13", "Si–N 1.88 Å, order 0.83"], "forming": ["H–N 1.03 Å, order 0.89", "Si–Cl 2.67 Å, order 0.41"], "charge_on_the_first_reactants_atoms_e": -0.18, "structure_Å": "Cl 0.00 0.00 0.00; H 1.25 -0.01 -1.77; N 2.27 0.00 -1.64; H 2.59 0.97 -1.73; H 2.77 -0.56 -2.32; Si 2.60 -0.62 0.10; O 4.20 -0.80 -0.25; Si 5.51 -0.81 0.75; H 5.17 -1.44 2.05; H 5.97 0.58 0.99; H 6.59 -1.57 0.08; O 2.64 0.49 1.26; Si 1.60 1.25 2.32; H 2.52 1.78 3.37; H 0.67 0.30 2.96; H 0.92 2.39 1.68; O 2.08 -2.11 0.31; Si 0.71 -2.92 0.82; H 1.21 -4.27 1.17; H -0.27 -3.05 -0.28; H 0.12 -2.30 2.02"}]}], "rates": {"°C": [100, 200, 300, 400], "log10_rate_constant_cm3_per_molecule_and_s": {"ωB97M-V": [-15.9, -15.6, -15.4, -15.3], "PW6B95-D3(BJ)": [-15.4, -15.3, -15.1, -15.0], "PBE0-D3(BJ)": [-15.2, -15.1, -15.0, -14.9], "r²SCAN-D4": [-15.6, -15.4, -15.2, -15.1], "CCSD(T)": [-17.2, -16.7, -16.3, -16.0], "range": [2.0, 1.6, 1.3, 1.1]}, "ωB97M-V_log10_chance_per_collision": [-6.5, -6.3, -6.1, -6.0], "ωB97M-V_limited_at_300_°C_by": "a saddle", "ωB97M-V_tunnelling_factor_at_the_highest_saddle": [1.0, 1.0, 1.0, 1.0]}, "doubts": ["Some of these results are doubtful; see the notes after them."], "notes_on_the_results": {"doubts": ["Its highest saddle lies below the free reactants in electronic energy, where transition-state theory overstates the rate. No barrier was sought on the way into the complex before it."]}, "run_times": ["search over shapes, conformers and spins, with the learned potential OrbMol-v2, 4 runs (2 to 19 atoms): 10 to 65 s each on 4 vCPUs (AMD EPYC, Intel Xeon).", "ωB97X-D3(BJ) relaxations and vibrations, and single points in four functionals, in PySCF, 2 runs (2 to 4 atoms): 8 to 16 s each on 4 vCPUs (AMD EPYC).", "ωB97X-D3(BJ) relaxations and vibrations, and single points in four functionals, in PySCF, 2 runs (17 to 19 atoms): 846 to 1,183 s each on 16 vCPUs (AMD EPYC).", "search for a reaction's path, with the learned potential OrbMol-v2, 2 runs (21 atoms): 924 to 1,091 s each on 16 vCPUs (AMD EPYC).", "ωB97X-D3(BJ) saddle search and vibrations, and single points in four functionals, in PySCF (21 atoms): 2,004 s on 16 vCPUs (AMD EPYC).", "CCSD(T) in a triple-zeta basis, and MP2 in that and a quadruple-zeta one, in PySCF, 3 runs (17 to 21 atoms): 2,219 to 4,102 s each on 32 vCPUs (AMD EPYC).", "CCSD(T) in a triple-zeta basis, and MP2 in that and a quadruple-zeta one, in PySCF, 2 runs (2 to 4 atoms): 4 to 8 s each on 4 vCPUs (AMD EPYC)."]}